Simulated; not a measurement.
{"formula": "NaBa3PaO6", "space_group": "R-3c", "property": "orbital make-up of the electronic states", "method": {"name": "r²SCAN, with Löwdin's projections of the states", "program": "our DFT code", "known_error": "In our tests on 61 crystals, our DFT code and VASP agreed within 0.05 eV on a centre and 1 point on a share nine times in ten, but another choice of orbitals often changes a share by 10 to 60% of itself, and typically moves a centre by 0.1 eV, or by 0.3 for an early metal's d and 0.7 for a metal's p."}, "notes": ["Our DFT code projects the states on free atoms' orbitals, made orthogonal by Löwdin's method, and our own script averages over energy, so counts and shares are approximate.", "A shell's centre is the mean energy of the middle 80% of its filled states, over all its element's atoms, and its marks are the means around their 10% and 90% points. Its count includes its share of the bonds, so a formally empty shell has one too.", "What a shell has below the lowest energy that is counted, as in the 2s bands of N, O and F, is left out, so its count can be short.", "Energies are from the valence-band top, and states are counted down to −12 eV, or −17 for Ba 5p. A shell may have gaps between its marks, so its centre is a mean and needn't be a level. Weight in a distant band can pull a mark far out, and the centre too.", "In reality the 5f states of Pa are much changed by spin–orbit coupling and by correlation, which are left out, so their figures are only a rough guide.", "The shares of the highest filled and the lowest empty state are means over any states that are degenerate with them. Those within 0.3 eV can differ, since a flatter band nearby can outweigh that state.", "The rest of the states lies in shells that aren't named, such as most elements' outer s, or in no orbital, as between the atoms. Most metals' empty p shells aren't projected on, so their neighbours' counts and shares take in part of that weight.", "The empty d shell of Ba is projected on for the shares, and not for the counts.", "The d shells of Ba and Pa are wide enough to take in part of the neighbours' states, so their weight in the filled states can be too high.", "These states are calculated without spin–orbit coupling, which would split Ba 5p.", "The remaining notes are on the crystal's structure and ground state.", "Few compounds of Pa have been made, so a missing competing phase is likelier than usual.", "Where empty 5f levels set the gap, that in r²SCAN can be far narrower than a hybrid functional's, and we haven't tested it against measurement.", "With spin–orbit coupling a gap in r²SCAN is usually too narrow, so it needn't be nearer the real one than the gap without."], "values": {"filled_shells": {"Ba 5p": {"electrons_per_atom": 5.9, "centre_eV": -10.7, "lower_mark_eV": -11.0, "upper_mark_eV": -10.1}, "Pa 6d": {"electrons_per_atom": 1.8, "centre_eV": -2.32, "lower_mark_eV": -5.1, "upper_mark_eV": -1.8}, "Pa 5f": {"electrons_per_atom": 1.6, "centre_eV": -1.15, "lower_mark_eV": -1.8, "upper_mark_eV": -0.2}, "O 2p": {"electrons_per_atom": 5.1, "centre_eV": -1.29, "lower_mark_eV": -2.4, "upper_mark_eV": -0.2}}, "shares_within_0.3_eV_of_the_valence_band_top_percent": {"O 2p": 80, "Pa 5f": 5, "Ba 5d": 5, "the rest": 9}, "shares_within_0.3_eV_of_the_conduction_band_bottom_percent": {"Pa 5f": 94, "Ba 5d": 4, "the rest": 1}, "shares_of_the_highest_filled_state_percent": {"O 2p": 84, "Pa 5f": 4, "Ba 5d": 3, "the rest": 9}, "shares_of_the_lowest_empty_state_percent": {"Pa 5f": 93, "Ba 5d": 5, "the rest": 1}}, "structure": {"cell": {"a": 10.667, "c": 12.235}, "sites": [["Na", "6a", 0, 0, 0.25], ["Ba", "18e", 0.3436, 0, 0.25], ["Pa", "6b", 0, 0, 0], ["O", "36f", 0.029, 0.1805, 0.3971]], "relaxed_in": "r²SCAN", "starting_structure": "a guess, made by putting other elements into another crystal's structure, and relaxing or resizing it with learned potentials"}, "ground_state": {"method": "r²SCAN", "program": "our DFT code", "energy_above_hull_meV_per_atom": 0, "magnetic_order": "none"}, "notes_on_the_results": {"notes": ["The highest energy at which Ba 5p holds most of the states is −10.35 eV, and the next band begins 7.60 eV above that."]}, "run_times": {"this_property": ["Our DFT code, r²SCAN single point with density of states, 2 runs (22 atoms, 4×4×4 k-mesh, 8×8×8 k-mesh for the density of states): 39 to 53 s each on 16 vCPUs (Intel Xeon).", "Of these, the runs added for the analysis of the shells (methods run: r²SCAN) used 14 vCPU-minutes.", "Of these, the runs added for the analysis of the band edges (methods run: r²SCAN) used 10 vCPU-minutes.", "A calculation may also rest on runs that weren't added for it."]}}